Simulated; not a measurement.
{"formula": "Na5Os3O12", "space_group": "P31m", "property": "orbital make-up of the electronic states", "method": {"name": "r²SCAN, with Löwdin's projections of the states", "program": "our DFT code", "known_error": "In our tests on 61 crystals, our DFT code and VASP agreed within 0.05 eV on a centre and 1 point on a share nine times in ten, but another choice of orbitals often changes a share by 10 to 60% of itself, and typically moves a centre by 0.1 eV, or by 0.3 for an early metal's d and 0.7 for a metal's p."}, "notes": ["Our DFT code projects the states on free atoms' orbitals, made orthogonal by Löwdin's method, and our own script averages over energy, so counts and shares are approximate.", "A shell's centre is the mean energy of the middle 80% of its filled states, over all its element's atoms, and its marks are the means around their 10% and 90% points. Its count includes its share of the bonds, so a formally empty shell has one too.", "What a shell has below the lowest energy that is counted, as in the 2s bands of N, O and F, is left out, so its count can be short.", "Energies are from the Fermi level, and states are counted down to −12 eV. A shell may have gaps between its marks, so its centre is a mean and needn't be a level. Weight in a distant band can pull a mark far out, and the centre too.", "Densities of states are of both spins, and are converged to about 5%, except beside narrow peaks and in dips. Those at the Fermi level are averaged over about 0.1 eV, so beside a steep edge they take in its tail.", "The rest of the states lies in shells that aren't named, such as most elements' outer s, or in no orbital, as between the atoms. Most metals' empty p shells aren't projected on, so their neighbours' counts and shares take in part of that weight.", "These states are calculated without spin–orbit coupling, which would split Os 5d.", "The remaining notes are on the crystal's structure and ground state.", "Without a U, r²SCAN can turn an insulating oxide or halide with moments into a metal.", "r²SCAN can give a metal moments that are too large, or that the real one lacks, and can choose the wrong order."], "caution": "The crystal's structure or ground state is in some doubt; see the notes after the results.", "values": {"filled_shells": {"Os 5d": {"electrons_per_atom": 5.0, "centre_eV": -5.59, "lower_mark_eV": -7.5, "upper_mark_eV": -0.6}, "O 2p": {"electrons_per_atom": 4.8, "centre_eV": -4.14, "lower_mark_eV": -7.1, "upper_mark_eV": -2.1}}, "states_at_the_fermi_level_per_eV_per_atom": 0.18, "mean_states_per_eV_per_atom_in_ranges_from_the_fermi_level": {"−1.5 to 0 eV": 0.17, "−0.3 to 0 eV": 0.23, "0 to 0.3 eV": 0.17, "0 to 1.5 eV": 0.42}, "shares_at_the_fermi_level_percent": {"Os 5d": 55, "O 2p": 39, "the rest": 6}, "states_at_the_fermi_level_per_eV_per_atom_of_its_element": {"Os 5d": 0.68, "O 2p": 0.12}}, "structure": {"cell": {"a": 9.439, "c": 3.187}, "sites": [["Na", "2b", "1/3", "2/3", 0], ["Na", "3c", 0.285, 0, 0.0043], ["Os", "3c", 0.6631, 0, 0.5763], ["O", "3c", 0.5331, 0, 0.0268], ["O", "3c", 0.7934, 0, 0.0275], ["O", "6d", 0.2142, 0.7749, 0.485]], "relaxed_in": "r²SCAN", "starting_structure": "a guess, made by putting other elements into another crystal's structure, and relaxing or resizing it with learned potentials"}, "ground_state": {"method": "r²SCAN", "program": "our DFT code", "energy_above_hull_meV_per_atom": 16, "magnetic_order": "ferromagnetic", "kind_of_order_is_decided_in_this_method": false}, "notes_on_the_results": {"notes": ["Within 1.5 eV of the Fermi level the density of states, per eV and atom and averaged over about 0.1 eV, is highest (0.82) at +1.30 eV. It stays above half of that from +1.02 to +1.48 eV. Unaveraged, it is under 0.002, as in a gap or a very light band, from about +0.23 to +0.53 eV.", "The remaining notes are on the crystal's structure and ground state.", "The magnetic order is undecided, since a rougher run with opposed spins, which are slight within the atomic spheres, ended near or below parallel spins and wasn't followed up."]}, "run_times": {"this_property": ["Our DFT code, r²SCAN single point with density of states (20 atoms, 275 k-points, 1,344-point k-mesh for the density of states, spin-polarised): 3.3 min on 16 vCPUs (Intel Xeon)."]}}